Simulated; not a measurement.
{"formula": "La2Pt4AuP3", "space_group": "P-4m2", "property": "Bader charges", "method": {"name": "r²SCAN, with Bader's analysis of the density", "program": "our DFT code", "known_error": "In our tests on over 100 crystals, our DFT code's and VASP's mean charges of an element differed by 0.01 e in the median, and by about 0.3 e at most, in perchlorates, where our DFT code's match a calculation with all the electrons."}, "notes": ["Sites are numbered by element in the order of the structure's list, and are given only where an element's atoms differ by 0.05 e or more.", "A Bader charge is not an oxidation state: in a salt it's usually smaller, and in an alloy it also counts how the atoms share the space.", "Our own script averages the atoms' charges, and gives any maximum of the density on a bond between two like atoms of a non-metal or metalloid to those atoms.", "Electrons between the atoms, as in an electride, count as an atom's unless the density has a maximum there.", "The values leave out spin–orbit coupling."], "values": {"mean_charges_e": {"La": 1.71, "Pt": -0.62, "Au": -0.35, "P": -0.19}, "charges_of_unlike_sites_e": {"Pt1": -0.53, "Pt2": -0.53, "Pt3": -0.72, "P1": -0.37, "P2": -0.1}, "mean_basin_volumes_Å3": {"La": 20.0, "Pt": 20.1, "Au": 19.8, "P": 15.8}}, "structure": {"cell": {"a": 4.271, "c": 10.308}, "sites": [["La", "2g", 0, 0.5, 0.2476], ["Pt", "1a", 0, 0, 0], ["Pt", "1b", 0.5, 0.5, 0], ["Pt", "2g", 0, 0.5, 0.6562], ["Au", "1c", 0.5, 0.5, 0.5], ["P", "1d", 0, 0, 0.5], ["P", "2g", 0, 0.5, 0.878]], "relaxed_in": "r²SCAN", "starting_structure": "a guess, made by putting other elements into a known structure and scaling its cell"}, "ground_state": {"method": "r²SCAN", "program": "our DFT code", "energy_above_hull_meV_per_atom": 178, "magnetic_order": "none"}, "run_times": {"this_property": ["Our DFT code, r²SCAN single point with Bader charges (10 atoms, 486 k-points): 78 s on 4 vCPUs (Intel Xeon)."]}}